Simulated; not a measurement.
{"title": "Ordered monolayers of R–PO(OH)₂ (R = 1H,1H,2H,2H-perfluorodecyl) on bare Al(111)", "method": "Plane-wave PAW DFT in VASP 6.6.1, at 0 K with no vibrations. rev-vdW-DF2 relaxed the structures, and r²SCAN+rVV10, optB88-vdW and BEEF-vdW are single points on those. The three vdW-DFs use VASP's recommended PAW datasets at 500 eV, and r²SCAN+rVV10 harder ones at 600 eV. The single points have real-space projectors, a dipole correction and on a metal a finer mesh of k-points than the relaxations. Smearing is Gaussian, of 0.15 eV on a metal and otherwise 0.03, and energies are extrapolated to none. At each density, rigid molecules with extended chains were packed from random starts, the learned potential PET-MAD-S with D3 relaxed and varied the best of those, and DFT relaxed the lowest few. The free molecule is the lowest of up to four conformers, with its chain extended.", "known_errors": "This kind of calculation missed our marks against measured monolayers, each of which was compared at its measured density, or else at the one with the lowest energy per molecule. For 33 layers the change of work function was off by 0.5 to 0.6 eV (69 to 87%, by the functional), mostly too negative, which is about as poor as guessing one value. Only 8 of those were measured from a clean face, and there rev-vdW-DF2 was off by 0.4 eV (56%). The tilts of 22 were off by 23° (109%), mostly too large. The thicknesses of 13 were off by 18%, and the densities of 18 by 19%, both mostly too small. The energies are unchecked. A second, harder search of 55 random layers found a packing over 0.1 eV lower for 3 of them, by up to 0.3 eV (16%). It moved their changes of work function, which depend strongly on the packing, by about 0.14 eV (12%) on average, and by up to 1.6 eV. Finer k-points moved 16 layers' energies by at most 0.02 eV (0.3% on average). The layer is a perfect crystal with at most three molecules in its cell, on a flat face. So small a cell can space the heads unevenly, which overstates a layer's crowding. A real layer has disordered chains, domains and pinholes, and may rebuild the face, as thiolates do on Cu, Ag and Au by binding adatoms. The search started from the stated form of the head, with acidic protons free to move, so another form may be lower. No barrier to forming the layer, or to its falling apart, was calculated. The energies leave out the entropy that a gas loses on binding, and any solvent, so they don't by themselves say which density forms. ", "face": {"name": "bare Al(111)", "made": "The slab was cut from the bulk crystal, with 4 atomic layers. The lowest 2 are held at the bulk's places. It keeps the lattice constants of r²SCAN+rVV10, and was relaxed again in each layer's own cell.", "known_error": "This slab is thin: in single points with six more planes, three layers bound 0.05 to 0.14 eV (3 to 4%) more weakly, and their changes of work function were up to 0.1 eV (8%) more negative."}, "molecule": {"formula": "C₁₀H₆F₁₇O₃P", "smiles": "OP(=O)(O)CCC(F)(F)C(F)(F)C(F)(F)C(F)(F)C(F)(F)C(F)(F)C(F)(F)C(F)(F)F", "R": "1H,1H,2H,2H-perfluorodecyl"}, "equation": "R–PO(OH)₂ → RPO₃* + H₂", "notation": "* marks what is on the face, and a negative energy is downhill from the clean face and the gas. A tilt is from the face's normal, and the thickness runs from the clean face's highest atom to each molecule's highest, both other than H, and is averaged over the cell's molecules. The change of work function is that of the vacuum level over the face, against that under the slab.", "layers": [{"molecules_per_nm²": 3.63, "area_per_molecule_Å²": 27.6, "molecules_in_the_cell": 1, "k_points": "7×8", "energy_of_the_equation_per_molecule_eV": {"rev-vdW-DF2": -3.87, "r²SCAN+rVV10": -4.19, "optB88-vdW": -4.62, "BEEF-vdW": -3.85}, "energy_per_area_in_rev-vdW-DF2_eV_per_nm²": -14.0, "change_of_work_function_eV": {"rev-vdW-DF2": 0.93, "r²SCAN+rVV10": 0.86, "optB88-vdW": 1.01, "BEEF-vdW": 1.08}, "work_function_of_the_clean_slab_eV": {"rev-vdW-DF2": 4.3, "r²SCAN+rVV10": 4.17, "optB88-vdW": 4.23, "BEEF-vdW": 4.29}, "tilt_of_each_tail_degrees": [32], "thickness_Å": 15.1, "gauche_bonds_within_the_cell's_tails": 0, "each_molecule's_bonds_to_the_face_Å": ["O–Al 1.85, O–Al 1.86, O–Al 1.86"], "packings_relaxed_with_the_potential": 76, "DFT's_other_packings_above_it_eV_per_molecule": [0.02, 0.04]}, {"molecules_per_nm²": 2.9, "area_per_molecule_Å²": 34.4, "molecules_in_the_cell": 1, "k_points": "6×9", "energy_of_the_equation_per_molecule_eV": {"rev-vdW-DF2": -3.93, "r²SCAN+rVV10": -4.16, "optB88-vdW": -4.65, "BEEF-vdW": -3.93}, "energy_per_area_in_rev-vdW-DF2_eV_per_nm²": -11.4, "change_of_work_function_eV": {"rev-vdW-DF2": 0.79, "r²SCAN+rVV10": 0.73, "optB88-vdW": 0.85, "BEEF-vdW": 0.9}, "work_function_of_the_clean_slab_eV": {"rev-vdW-DF2": 4.24, "r²SCAN+rVV10": 4.13, "optB88-vdW": 4.2, "BEEF-vdW": 4.26}, "tilt_of_each_tail_degrees": [48], "thickness_Å": 13.1, "gauche_bonds_within_the_cell's_tails": 0, "each_molecule's_bonds_to_the_face_Å": ["O–Al 1.85, O–Al 1.85, O–Al 1.87"], "packings_relaxed_with_the_potential": 80, "DFT's_other_packings_above_it_eV_per_molecule": [0.01, 0.15]}, {"molecules_per_nm²": 2.42, "area_per_molecule_Å²": 41.3, "molecules_in_the_cell": 1, "k_points": "6×8", "energy_of_the_equation_per_molecule_eV": {"rev-vdW-DF2": -3.88, "r²SCAN+rVV10": -4.09, "optB88-vdW": -4.47, "BEEF-vdW": -3.91}, "energy_per_area_in_rev-vdW-DF2_eV_per_nm²": -9.4, "change_of_work_function_eV": {"rev-vdW-DF2": 0.48, "r²SCAN+rVV10": 0.44, "optB88-vdW": 0.53, "BEEF-vdW": 0.6}, "work_function_of_the_clean_slab_eV": {"rev-vdW-DF2": 4.27, "r²SCAN+rVV10": 4.16, "optB88-vdW": 4.21, "BEEF-vdW": 4.27}, "tilt_of_each_tail_degrees": [52], "thickness_Å": 12.1, "gauche_bonds_within_the_cell's_tails": 0, "each_molecule's_bonds_to_the_face_Å": ["O–Al 1.85, O–Al 1.85, O–Al 1.87"], "packings_relaxed_with_the_potential": 80, "DFT's_other_packings_above_it_eV_per_molecule": [0.19]}], "between_the_densities": {"molecules_per_nm²_with_the_lowest_energy_per_molecule": {"rev-vdW-DF2": 2.9, "r²SCAN+rVV10": 3.63, "optB88-vdW": 2.9, "BEEF-vdW": 2.9}, "one_density_is_within_0.05_eV_of_the_lowest_in_every_method": true, "energy_of_each_added_molecule_eV": {"from 2.42 to 2.90 per nm²": {"rev-vdW-DF2": -4.2, "r²SCAN+rVV10": -4.5, "optB88-vdW": -5.5, "BEEF-vdW": -4.0}, "from 2.90 to 3.63 per nm²": {"rev-vdW-DF2": -3.6, "r²SCAN+rVV10": -4.3, "optB88-vdW": -4.5, "BEEF-vdW": -3.5}}, "note": "An added molecule's energy is a small difference between two layers, which magnifies their errors several times."}, "structure_of_one_layer": {"molecules_per_nm²": 3.63, "cell_Å": [[-5.641, 0.0, 0.0], [0.0, -4.885, 0.0], [0.0, 0.0, 42.0]], "atoms_Å": ["Al -2.82 -3.26 1.00 held", "Al -1.41 -4.07 3.30 held", "Al 0.03 0.03 5.63", "Al -4.22 -0.73 8.10", "Al 0.00 -3.26 1.00 held", "Al -4.23 -4.07 3.30 held", "Al -2.85 0.03 5.63", "Al -1.40 -0.81 7.80", "Al -1.41 -0.81 1.00 held", "Al 0.00 -1.63 3.30 held", "Al -4.23 -2.42 5.84", "Al -2.75 -3.28 8.14", "Al -4.23 -0.81 1.00 held", "Al -2.82 -1.63 3.30 held", "Al -1.41 -2.46 5.62", "Al -0.06 -3.28 8.14", "O -2.95 -3.15 9.98", "P -4.22 -2.41 10.47", "O -5.50 -3.13 9.99", "O -4.21 -0.95 9.94", "C -4.21 -2.34 12.26", "C -2.89 -1.76 12.80", "C -3.06 -1.41 14.27", "F -3.57 -2.49 14.95", "F -3.97 -0.37 14.39", "C -1.74 -0.97 14.97", "F -0.81 -1.96 14.77", "F -1.30 0.17 14.33", "C -1.84 -0.70 16.51", "F -2.29 -1.84 17.10", "F -2.76 0.29 16.70", "C -0.51 -0.27 17.23", "F -0.04 0.86 16.62", "F 0.40 -1.27 17.08", "C -0.68 0.02 18.77", "F -1.24 -1.08 19.35", "F -1.51 1.08 18.92", "C 0.65 0.34 19.53", "F 1.47 -0.75 19.49", "F 1.27 1.38 18.90", "C 0.44 0.75 21.04", "F -0.43 -0.11 21.64", "F -0.09 2.01 21.08", "C 1.74 0.77 21.90", "F 1.44 1.28 23.11", "F 2.68 1.55 21.32", "F 2.24 -0.47 22.07", "H -4.39 -3.35 12.66", "H -5.07 -1.70 12.55", "H -2.60 -0.84 12.26", "H -2.08 -2.49 12.69"]}, "run_times": ["rev-vdW-DF2 relaxation of a molecule in VASP, with the learned potential PET-MAD-S choosing the steps, 3 runs (37 atoms): 749 to 2,086 s each on 32 vCPUs (AMD EPYC).", "single points of a molecule in VASP, in rev-vdW-DF2, optB88-vdW, BEEF-vdW (37 atoms): 1,159 s on 32 vCPUs (AMD EPYC).", "single points of a molecule in VASP, in r²SCAN+rVV10 (37 atoms): 684 s on 32 vCPUs (AMD EPYC).", "rev-vdW-DF2 relaxation of a molecule in VASP, with the learned potential PET-MAD-S choosing the steps (2 atoms): 160 s on 8 vCPUs (AMD EPYC).", "single points of a molecule in VASP, in rev-vdW-DF2, optB88-vdW, BEEF-vdW (2 atoms): 206 s on 8 vCPUs (AMD EPYC).", "single points of a molecule in VASP, in r²SCAN+rVV10 (2 atoms): 183 s on 8 vCPUs (AMD EPYC).", "search over packings with the learned potential PET-MAD-S and D3, 3 runs (51 to 59 atoms): 232 to 388 s each on 16 vCPUs (AMD EPYC, Intel Xeon).", "rev-vdW-DF2 relaxation in VASP, with the learned potential PET-MAD-S choosing the steps, 10 runs (51 to 59 atoms): 1,087 to 4,626 s each on 32 vCPUs (AMD EPYC, Intel Xeon).", "rev-vdW-DF2 relaxation in VASP, with the learned potential PET-MAD-S choosing the steps, 8 runs (16 to 24 atoms): 383 to 797 s each on 16 vCPUs (AMD EPYC, Intel Xeon).", "single points in VASP, in rev-vdW-DF2, optB88-vdW, BEEF-vdW, 5 runs (51 to 59 atoms): 1,174 to 2,050 s each on 32 vCPUs (AMD EPYC, Intel Xeon).", "single points in VASP, in rev-vdW-DF2, optB88-vdW, BEEF-vdW, 5 runs (16 to 24 atoms): 544 to 916 s each on 16 vCPUs (AMD EPYC).", "single points in VASP, in r²SCAN+rVV10, 6 runs (16 to 59 atoms): 419 to 2,762 s each on 32 vCPUs (AMD EPYC, Intel Xeon).", "single points in VASP, in rev-vdW-DF2, with spin, 3 runs (51 to 59 atoms): 384 to 738 s each on 32 vCPUs (AMD EPYC)."]}